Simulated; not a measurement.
{"series": "Adsorption of compounds of Mo on amorphous Si₃N₄ with 4.3 NH₂ and 4.3 NH per nm²", "what_changes": "the ligands", "about": "These values are gathered from the members' own records, and the series may have further members that aren't given here. A pair of members is compared in the methods that have both. The methods disagree on it if two put it in opposite orders, each by more than any stated margin, and it's otherwise too close to tell if one is within that margin. Signs are counted likewise. A percentage is null where the mean size is within the margin. Agreement between methods doesn't show that they're right.", "quantities": [{"quantity": "adsorption energy, in eV", "methods_and_checks": ["Plane-wave PAW DFT, with one adsorbate in a periodic slab's cell. A learned potential proposed the poses, r²SCAN+rVV10 relaxed the best, and the other functionals took its lowest structure, which they relaxed again on metals and left as it was elsewhere, so another form may be lower in them. Each value is for the lowest structure found in which the adsorbate stays whole, counted from the clean slab and the free adsorbate, and is negative for binding. A member that reacted in every start, or in effect in its lowest structure, is missing. Reactions weren't searched for and no barrier was calculated, so a member with no remark on a lower product may be only metastable too. Members can also differ in their cell, as each one's coverage shows, and unlike surfaces in their slab's thickness and in how fully they're ended."], "members": [{"member": "MoCl5", "note": "0.9 per nm²; Mo bonded to the surface's N at 1.88 Å, hydrogen-bonded, with 1 N–H bond of the slab opened; counted from a metastable form of the clean slab; its class is unchecked against measurements", "r²SCAN+rVV10": -2.49, "rev-vdW-DF2": -2.27, "RPBE-D3": -2.4, "HSE06-D3": -2.83, "ωB97M-V": -2.6}, {"member": "MoF6", "note": "0.9 per nm²; Mo bonded to the surface's N at 2.32 Å, hydrogen-bonded, reaching below the outermost atoms; counted from a metastable form of the clean slab; the search also met a lower product of a reaction, at -3.41 eV in r²SCAN+rVV10; its class is unchecked against measurements; its own record has a doubt", "r²SCAN+rVV10": -1.23, "rev-vdW-DF2": -0.95, "RPBE-D3": -0.83, "HSE06-D3": -1.15}, {"member": "Mo(CO)6", "note": "0.9 per nm²; hydrogen-bonded, reaching below the outermost atoms; counted from a metastable form of the clean slab; the search also met a lower product of a reaction, at -0.61 eV in r²SCAN+rVV10; its class is unchecked against measurements", "r²SCAN+rVV10": -0.55, "rev-vdW-DF2": -0.4, "RPBE-D3": -0.56, "HSE06-D3": -0.67, "ωB97M-V": -0.6}, {"member": "Mo(C6H6)2", "note": "0.9 per nm²; no bond to the surface; counted from a metastable form of the clean slab; its class is unchecked against measurements", "r²SCAN+rVV10": -0.84, "rev-vdW-DF2": -0.7, "RPBE-D3": -0.86, "HSE06-D3": -0.93, "ωB97M-V": -0.94}, {"member": "Mo(NMe2)4", "note": "0.9 per nm²; N bonded to the surface's Si at 1.82 Å, with 1 Mo–N bond much stretched, with 2 Si–N bonds of the slab opened; counted from a metastable form of the clean slab; its class is unchecked against measurements; its own record has a doubt", "r²SCAN+rVV10": -1.3, "rev-vdW-DF2": -1.04, "RPBE-D3": -1.32, "HSE06-D3": -1.24, "ωB97M-V": -1.36}, {"member": "Mo(NtBu)2(NMe2)2", "note": "0.4 per nm²; N bonded to the surface's Si at 1.83 Å, with 1 Mo–N bond much stretched, with 2 Si–N bonds of the slab opened; counted from a metastable form of the clean slab; its class is unchecked against measurements; its own record has a doubt", "r²SCAN+rVV10": -1.4, "rev-vdW-DF2": -1.17, "RPBE-D3": -1.51, "HSE06-D3": -1.41, "ωB97M-V": -1.39}], "agreement": {"margin": 0.05, "all methods": {"on_each_member's_sign": {"agree": 6, "disagree": 0}, "on_each_pair's_order": {"agree": 13, "disagree": 0, "too_close_to_tell": 2}}, "rev-vdW-DF2 against r²SCAN+rVV10": {"on_each_member's_sign": {"agree": 6, "disagree": 0}, "on_each_pair's_order": {"agree": 15, "disagree": 0}, "mean_difference": 0.213, "mean_absolute_difference_as_percent_of_the_mean_size": 16.4, "mean_absolute_difference_in_changes_between_members_as_percent_of_their_mean_size": 9.1}, "RPBE-D3 against r²SCAN+rVV10": {"on_each_member's_sign": {"agree": 6, "disagree": 0}, "on_each_pair's_order": {"agree": 14, "disagree": 0, "too_close_to_tell": 1}, "mean_difference": 0.055, "mean_absolute_difference_as_percent_of_the_mean_size": 8.3, "mean_absolute_difference_in_changes_between_members_as_percent_of_their_mean_size": 25.2}, "HSE06-D3 against r²SCAN+rVV10": {"on_each_member's_sign": {"agree": 6, "disagree": 0}, "on_each_pair's_order": {"agree": 15, "disagree": 0}, "mean_difference": -0.07, "mean_absolute_difference_as_percent_of_the_mean_size": 9.0, "mean_absolute_difference_in_changes_between_members_as_percent_of_their_mean_size": 23.8}, "ωB97M-V against r²SCAN+rVV10": {"on_each_member's_sign": {"agree": 5, "disagree": 0}, "on_each_pair's_order": {"agree": 9, "disagree": 0, "too_close_to_tell": 1}, "mean_difference": -0.062, "mean_absolute_difference_as_percent_of_the_mean_size": 5.0, "mean_absolute_difference_in_changes_between_members_as_percent_of_their_mean_size": 6.5}}}]}